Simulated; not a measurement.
{"material": "P6₃/mmc Zn(0001) on Pm-3m LaAlO₃(110)", "family": "metals on semiconductors and insulators", "design": {"substrate": "LaAlO3 Pm-3m", "film": "Zn", "fit": 1}, "method": "One abrupt interface between two stoichiometric slabs in vacuum, at 0 K, with the film strained to the substrate. Indices are on the axes of each space group's standard setting. Each crystal was relaxed beforehand in r²SCAN+rVV10 in VASP. The learned potential PET-MAD ranked its faces and endings, and with D3 chose the arrangement, and but for magnetic metals and some other magnets set the film's thinning and inner displacements and each slab's far face, which DFT holds as they are. r²SCAN+rVV10 in our DFT code (PAW, 480 eV, dipole correction) relaxed up to 6 Å on each side of the interface, and the same atoms of each slab alone, for up to three pairs of endings. The values are those of the pair with the highest work of separation less the cost of its two cuts, which is the potential's less what the bare slabs gain in DFT. Band edges are those of the unstrained bulk crystals in HSE06, plus any spin–orbit shift from r²SCAN in VASP, lined up by the atoms' potentials in each slab's middle, and followed to the interface along any field there.", "check_against_measurements": {"summary": "The barriers were compared with published measurements on 249 pairs, whatever face was measured and with a pair's two barriers related by its measured gap, and were 0.45 eV off for electrons and 0.53 for holes (root mean square), with the largest misses on wide gaps. Their differences between two substrates under one metal beat predicting none, though for electrons only narrowly without the gaps of over 5 eV, but those between two metals on one substrate didn't: they were 0.44 eV off against 0.38, though 70% of those measured at 0.2 eV or more had the right sign. The works were compared with those of 62 pairs, mostly from liquid drops on ceramics or glass and then raised by 28% (the median by which the solid metals' calculated surface energies exceed their liquids' measured surface tensions), and were 0.76 J/m² too high on average, most of all on nitrides, SiC and diamond, and their differences were worse than predicting none (1.04 against 0.54 J/m²). The dipole is unchecked. Where two metals' barriers were calculated to differ by 0.65 eV or more, the measured difference was typically a third of that, so a ranking of metals is the calculation's, and may not hold in real contacts. The 25 electron barriers that were calculated at 0.6 eV or less, with 1.5 eV or more for holes, were 0.5 eV too low on average. About a fifth of the library was added after this comparison: most of its magnets, ordered alloys and semimetals, every crystal of over 24 atoms, and those with Pr, Nd or a noble gas. Eleven electron barriers with those metals, seven of them Cr's, were then 0.77 eV off, or 0.43 without Cr on BN, which was 2.2 eV too low. Three more were stopped unfinished.", "properties": {"electron barrier": {"bar": "missed, with an error in a change of substrate of 0.63 eV, against a bar of 0.40 and 1.31 for predicting no change", "least_change_taken_as_resolved": "0.65 eV"}, "hole barrier": {"bar": "missed, with an error in a change of substrate of 0.80 eV, against a bar of 0.40 and 1.71 for predicting no change", "least_change_taken_as_resolved": "0.8 eV"}}, "failed": {"a barrier's change between two metals on one substrate": "an error of 0.44 eV, against a bar of 0.40 and 0.38 for predicting no change", "work of separation": "an error in a change of 1.04 J/m², against a bar of 0.45 and 0.54 for predicting no change"}}, "warnings": ["Nothing tests how far the two crystals would react in time, or whether this interface could be grown. Other faces, endings or oxygen contents can give very different values."], "caution": "Some of these results are doubtful; see the notes after them.", "substrate": {"formula": "LaAlO3", "space_group": "Pm-3m", "lattice_lengths_A": [3.775, 3.775, 3.775], "face": "(110)", "cells_in_the_ending": 1, "outer_planes_before_relaxing": "O, LaAlO at 1.3 Å, O₂ at 2.7 Å (the cut goes through a plane of O₂, and leaves it partly filled, with O)", "on_the_relaxed_bare_face": "each element's outermost atom lies at a depth of 0.0 Å for O, 0.9 Å for La and 1.1 Å for Al", "hse06_gap_eV": 4.87, "r2scan_rvv10_gap_without_spin_orbit_coupling_eV": 4.0, "spin_orbit_coupling_included": true, "bare_ionisation_energy_eV": 7.39, "bare_electron_affinity_eV": 2.52}, "film": {"formula": "Zn", "space_group": "P6_3/mmc", "lattice_lengths_A": [2.628, 2.628, 4.727], "face": "(0001)", "cells_in_the_ending": 1, "outer_planes_before_relaxing": "Zn, Zn at 2.4 Å", "note": "The lattice lengths are the unstrained crystal's, and the bare levels the strained film's.", "bare_work_function_eV": 4.35}, "fit": "16 cells of Zn(0001) on 5 of LaAlO₃(110), with [11-20] along [1-10], in 100.8 Å² and 255 atoms; the film is strained by +3.7% and +1.6% in the plane and −5.8% along its normal", "values": {"electron_barrier_eV": 0.89, "hole_barrier_eV": 3.98, "work_of_separation_J_per_m2": 0.7, "shortest_distance_across_A": 2.04, "interface_dipole_eV": 0.94}, "standard_errors": {}, "definitions": {"electron_barrier_eV": "The substrate's conduction edge less the Fermi level.", "hole_barrier_eV": "The Fermi level less the substrate's valence edge.", "work_of_separation_J_per_m2": "The energy to part the interface into two relaxed slabs, with the film still strained.", "shortest_distance_across_A": "The shortest distance between an atom of the substrate and one of the film.", "interface_dipole_eV": "How far joining raises the film's levels against the substrate's, from where a common vacuum level puts them."}, "search": ["the learned potential PET-MAD, with D3's dispersion, relaxed 32 placings, and has a work of separation of 0.93 J/m² for this one", "LaAlO₃ ends, before relaxing and in one cell of its face, in O, LaAlO at 1.3 Å, O₂ at 2.7 Å (the cut goes through a plane of O₂, and leaves it partly filled, with O)", "Zn ends, before relaxing and in one cell of its face, in Zn, Zn at 2.4 Å"], "other_endings": [], "bonding": "shortest distance across 2.04 Å (Zn–O, the film's atom first); contacts within 1.17 times their covalent radii and 0.7 Å of both atoms' shortest: Zn–O 5.0 per nm² at 2.04–2.11 Å, Zn–La 5.0 per nm² at 3.39–3.68 Å", "structure": {"cell_A": [[0.0, 5.338, 0.0], [-18.874, 0.0, 0.0], [0.0, 0.0, 43.2]], "symbols": "O La Al O O O La Al O O O La Al O O O La Al O O O La Al O O O La Al O O O La Al O O O La Al O O O La Al O O O La Al O O O La Al O O O La Al O O O La Al O O O La Al O O O La Al O O O La Al O O O La Al O O O La Al O O O La Al O O O La Al O O O La Al O O O La Al O O O La Al O O O La Al O O O La Al O O O La Al O O O La Al O O O La Al O O O La Al O O O La Al O O O La Al O O O La Al O O O La Al O O O La Al O O O La Al O O Zn Zn Zn Zn Zn Zn Zn Zn Zn Zn Zn Zn Zn Zn Zn Zn Zn Zn Zn Zn Zn Zn Zn Zn Zn Zn Zn Zn Zn Zn Zn Zn Zn Zn Zn Zn Zn Zn Zn Zn Zn Zn Zn Zn Zn Zn Zn Zn Zn Zn Zn Zn Zn Zn Zn Zn Zn Zn Zn Zn Zn Zn Zn Zn Zn Zn Zn Zn Zn Zn Zn Zn Zn Zn Zn Zn Zn Zn Zn Zn", "substrate_atoms": 175, "positions_from_the_learned_potential_A": [[-13.21, 4.32, 6.94], [-15.1, 5.28, 7.9], [-13.21, 2.82, 8.01], [-15.1, 2.53, 7.84], [-13.21, 1.28, 9.14], [-13.21, 3.9, 9.46], [-15.1, 2.65, 10.65], [-13.21, 0.0, 10.62], [-15.1, 0.02, 10.62], [-13.21, 4.06, 12.03], [-13.21, 1.38, 11.91], [-15.1, 0.0, 13.3], [-13.21, 2.67, 13.3], [-15.1, 2.67, 13.3], [-13.21, 1.33, 14.63], [-13.21, 4.0, 14.63], [-15.1, 2.67, 15.96], [-13.21, 0.0, 15.96], [-15.1, 0.0, 15.96], [-13.21, 4.0, 17.3], [-13.21, 1.33, 17.3], [-15.1, 0.0, 18.63], [-13.21, 2.67, 18.63], [-15.1, 2.67, 18.63], [-13.21, 1.38, 20.04], [-13.19, 4.05, 19.92], [-15.1, 2.66, 21.27], [-13.23, 5.33, 21.31], [-15.1, 0.0, 21.29], [-13.22, 3.9, 22.49], [-13.27, 1.22, 22.83], [-15.09, 5.29, 24.09], [-13.21, 2.77, 23.89], [-15.1, 2.62, 24.04], [-13.15, 4.22, 25.02], [-9.44, 4.32, 6.94], [-11.32, 5.28, 7.9], [-9.44, 2.82, 8.01], [-11.32, 2.53, 7.84], [-9.44, 1.28, 9.14], [-9.44, 3.9, 9.46], [-11.33, 2.65, 10.65], [-9.44, 0.0, 10.62], [-11.32, 0.02, 10.62], [-9.44, 4.06, 12.03], [-9.44, 1.38, 11.91], [-11.32, 0.0, 13.3], [-9.44, 2.67, 13.3], [-11.32, 2.67, 13.3], [-9.44, 1.33, 14.63], [-9.44, 4.0, 14.63], [-11.32, 2.67, 15.96], [-9.44, 0.0, 15.96], [-11.32, 0.0, 15.96], [-9.44, 4.0, 17.3], [-9.44, 1.33, 17.3], [-11.32, 0.0, 18.63], [-9.44, 2.67, 18.63], [-11.32, 2.67, 18.63], [-9.44, 1.38, 20.04], [-9.44, 4.05, 19.93], [-11.34, 2.67, 21.25], [-9.43, 5.33, 21.32], [-11.33, 0.03, 21.34], [-9.45, 3.9, 22.5], [-9.42, 1.2, 22.83], [-11.32, 5.3, 23.97], [-9.45, 2.74, 23.87], [-11.34, 2.52, 23.93], [-9.52, 4.11, 25.07], [-5.66, 4.32, 6.94], [-7.55, 5.28, 7.9], [-5.66, 2.82, 8.01], [-7.55, 2.53, 7.84], [-5.66, 1.28, 9.14], [-5.66, 3.9, 9.46], [-7.55, 2.65, 10.65], [-5.66, 0.0, 10.62], [-7.55, 0.02, 10.62], [-5.66, 4.06, 12.03], [-5.66, 1.38, 11.91], [-7.55, 0.0, 13.3], [-5.66, 2.67, 13.3], [-7.55, 2.67, 13.3], [-5.66, 1.33, 14.63], [-5.66, 4.0, 14.63], [-7.55, 2.67, 15.96], [-5.66, 0.0, 15.96], [-7.55, 0.0, 15.96], [-5.66, 4.0, 17.3], [-5.66, 1.33, 17.3], [-7.55, 0.0, 18.63], [-5.66, 2.67, 18.63], [-7.55, 2.67, 18.63], [-5.66, 1.4, 20.07], [-5.66, 4.07, 19.91], [-7.56, 2.66, 21.26], [-5.66, 5.31, 21.34], [-7.54, 0.01, 21.34], [-5.67, 3.82, 22.46], [-5.66, 1.12, 22.93], [-7.56, 5.27, 24.13], [-5.66, 2.72, 23.87], [-7.57, 2.55, 23.98], [-5.66, 4.12, 25.02], [-1.89, 4.32, 6.94], [-3.77, 5.28, 7.9], [-1.89, 2.82, 8.01], [-3.77, 2.53, 7.84], [-1.89, 1.28, 9.14], [-1.89, 3.9, 9.46], [-3.78, 2.65, 10.65], [-1.89, 0.0, 10.62], [-3.77, 0.02, 10.62], [-1.89, 4.06, 12.03], [-1.89, 1.38, 11.91], [-3.77, 0.0, 13.3], [-1.89, 2.67, 13.3], [-3.77, 2.67, 13.3], [-1.89, 1.33, 14.63], [-1.89, 4.0, 14.63], [-3.77, 2.67, 15.96], [-1.89, 0.0, 15.96], [-3.77, 0.0, 15.96], [-1.89, 4.0, 17.3], [-1.89, 1.33, 17.3], [-3.77, 0.0, 18.63], [-1.89, 2.67, 18.63], [-3.77, 2.67, 18.63], [-1.89, 1.38, 20.04], [-1.88, 4.05, 19.93], [-3.77, 2.66, 21.27], [-1.9, 5.33, 21.32], [-3.78, 0.0, 21.34], [-1.87, 3.91, 22.5], [-1.91, 1.21, 22.83], [-3.76, 5.26, 24.12], [-1.87, 2.74, 23.87], [-3.76, 2.57, 23.98], [-1.79, 4.11, 25.07], [-16.99, 4.32, 6.94], [-18.87, 5.28, 7.9], [-16.99, 2.82, 8.01], [-18.87, 2.53, 7.84], [-16.99, 1.28, 9.14], [-16.99, 3.9, 9.46], [-0.0, 2.65, 10.65], [-16.99, 0.0, 10.62], [-18.87, 0.02, 10.62], [-16.98, 4.06, 12.03], [-16.99, 1.38, 11.91], [0.0, 0.0, 13.3], [-16.99, 2.67, 13.3], [0.0, 2.67, 13.3], [-16.99, 1.33, 14.63], [-16.99, 4.0, 14.63], [0.0, 2.67, 15.96], [-16.99, 0.0, 15.96], [0.0, 0.0, 15.96], [-16.99, 4.0, 17.3], [-16.99, 1.33, 17.3], [0.0, 0.0, 18.63], [-16.99, 2.67, 18.63], [0.0, 2.67, 18.63], [-16.99, 1.38, 20.04], [-17.0, 4.05, 19.92], [-18.87, 2.67, 21.25], [-16.97, 5.34, 21.31], [-18.87, 0.04, 21.34], [-16.98, 3.9, 22.48], [-16.92, 1.22, 22.83], [-0.0, 5.31, 23.96], [-16.98, 2.78, 23.89], [-18.85, 2.52, 23.93], [-17.05, 4.24, 25.01], [-10.38, 3.4, 36.26], [-9.6, 2.06, 33.97], [-10.38, 3.39, 31.76], [-9.61, 2.1, 29.58], [-10.17, 3.54, 26.89], [-8.02, 2.06, 36.26], [-7.24, 0.73, 33.97], [-8.02, 2.06, 31.76], [-7.24, 0.76, 29.64], [-8.03, 2.02, 27.26], [-10.38, 0.73, 36.26], [-9.6, 4.73, 33.97], [-10.38, 0.72, 31.76], [-9.64, 4.75, 29.47], [-10.46, 0.9, 27.33], [-8.02, 4.73, 36.26], [-7.24, 3.39, 33.97], [-8.02, 4.73, 31.76], [-7.22, 3.35, 29.55], [-7.89, 4.77, 27.51], [-5.67, 3.4, 36.26], [-4.88, 2.06, 33.97], [-5.66, 3.39, 31.76], [-4.86, 2.08, 29.56], [-5.64, 3.49, 26.92], [-3.31, 2.06, 36.26], [-2.52, 0.73, 33.97], [-3.3, 2.06, 31.76], [-2.5, 0.73, 29.61], [-3.37, 2.05, 27.24], [-5.67, 0.73, 36.26], [-4.88, 4.73, 33.97], [-5.66, 0.72, 31.76], [-4.97, 4.75, 29.54], [-5.69, 0.88, 27.26], [-3.31, 4.73, 36.26], [-2.52, 3.39, 33.97], [-3.3, 4.73, 31.76], [-2.49, 3.37, 29.49], [-3.4, 4.79, 27.51], [-0.95, 3.4, 36.26], [-0.16, 2.06, 33.97], [-0.94, 3.39, 31.76], [-0.17, 2.04, 29.62], [-1.08, 3.51, 26.87], [-17.46, 2.06, 36.26], [-16.68, 0.73, 33.97], [-17.46, 2.06, 31.76], [-16.69, 0.69, 29.6], [-17.54, 1.96, 27.37], [-0.95, 0.73, 36.26], [-0.16, 4.73, 33.97], [-0.94, 0.72, 31.76], [-0.16, 4.69, 29.21], [-1.03, 0.93, 27.28], [-17.46, 4.73, 36.26], [-16.68, 3.39, 33.97], [-17.46, 4.73, 31.76], [-16.74, 3.4, 29.51], [-17.38, 4.63, 26.95], [-15.1, 3.4, 36.26], [-14.32, 2.06, 33.97], [-15.1, 3.39, 31.76], [-14.3, 2.03, 29.61], [-15.12, 3.32, 27.43], [-12.74, 2.06, 36.26], [-11.96, 0.73, 33.97], [-12.74, 2.06, 31.76], [-11.94, 0.74, 29.6], [-12.88, 1.87, 27.23], [-15.1, 0.73, 36.26], [-14.32, 4.73, 33.97], [-15.1, 0.72, 31.76], [-14.25, 4.71, 29.55], [-15.18, 0.7, 27.41], [-12.74, 4.73, 36.26], [-11.96, 3.39, 33.97], [-12.74, 4.73, 31.76], [-11.9, 3.41, 29.1], [-12.8, 4.62, 26.93]], "relaxed_positions_A": [[-13.21, 4.32, 6.94], [-15.1, 5.28, 7.9], [-13.21, 2.82, 8.01], [-15.1, 2.53, 7.84], [-13.21, 1.28, 9.14], [-13.21, 3.9, 9.46], [-15.1, 2.65, 10.65], [-13.21, 0.0, 10.62], [-15.1, 0.02, 10.62], [-13.21, 4.06, 12.03], [-13.21, 1.38, 11.91], [-15.1, 0.0, 13.3], [-13.21, 2.67, 13.3], [-15.1, 2.67, 13.3], [-13.21, 1.33, 14.63], [-13.21, 4.0, 14.63], [-15.1, 2.67, 15.96], [-13.21, 0.0, 15.96], [-15.1, 0.0, 15.96], [-13.21, 4.0, 17.3], [-13.21, 1.33, 17.3], [-15.1, 0.0, 18.63], [-13.21, 2.67, 18.63], [-15.1, 2.67, 18.63], [-13.21, 1.4, 20.04], [-13.18, 4.07, 19.9], [-15.1, 2.65, 21.32], [-13.23, 5.33, 21.32], [-15.1, -0.01, 21.26], [-13.2, 3.89, 22.47], [-13.3, 1.23, 22.84], [-15.1, 5.35, 24.22], [-13.22, 2.8, 23.9], [-15.1, 2.65, 24.06], [-13.14, 4.27, 25.01], [-9.44, 4.32, 6.94], [-11.32, 5.28, 7.9], [-9.44, 2.82, 8.01], [-11.32, 2.53, 7.84], [-9.44, 1.28, 9.14], [-9.44, 3.9, 9.46], [-11.33, 2.65, 10.65], [-9.44, 0.0, 10.62], [-11.32, 0.02, 10.62], [-9.44, 4.06, 12.03], [-9.44, 1.38, 11.91], [-11.32, 0.0, 13.3], [-9.44, 2.67, 13.3], [-11.32, 2.67, 13.3], [-9.44, 1.33, 14.63], [-9.44, 4.0, 14.63], [-11.32, 2.67, 15.96], [-9.44, 0.0, 15.96], [-11.32, 0.0, 15.96], [-9.44, 4.0, 17.3], [-9.44, 1.33, 17.3], [-11.32, 0.0, 18.63], [-9.44, 2.67, 18.63], [-11.32, 2.67, 18.63], [-9.44, 1.39, 20.04], [-9.45, 4.07, 19.91], [-11.34, 2.66, 21.27], [-9.42, 5.33, 21.32], [-11.33, 0.06, 21.34], [-9.45, 3.88, 22.48], [-9.41, 1.21, 22.83], [-11.32, 5.33, 23.98], [-9.45, 2.76, 23.88], [-11.35, 2.51, 23.94], [-9.53, 4.14, 25.04], [-5.66, 4.32, 6.94], [-7.55, 5.28, 7.9], [-5.66, 2.82, 8.01], [-7.55, 2.53, 7.84], [-5.66, 1.28, 9.14], [-5.66, 3.9, 9.46], [-7.55, 2.65, 10.65], [-5.66, 0.0, 10.62], [-7.55, 0.02, 10.62], [-5.66, 4.06, 12.03], [-5.66, 1.38, 11.91], [-7.55, 0.0, 13.3], [-5.66, 2.67, 13.3], [-7.55, 2.67, 13.3], [-5.66, 1.33, 14.63], [-5.66, 4.0, 14.63], [-7.55, 2.67, 15.96], [-5.66, 0.0, 15.96], [-7.55, 0.0, 15.96], [-5.66, 4.0, 17.3], [-5.66, 1.33, 17.3], [-7.55, 0.0, 18.63], [-5.66, 2.67, 18.63], [-7.55, 2.67, 18.63], [-5.66, 1.4, 20.07], [-5.67, 4.08, 19.89], [-7.56, 2.64, 21.29], [-5.66, 5.31, 21.35], [-7.54, 0.01, 21.33], [-5.67, 3.81, 22.45], [-5.65, 1.13, 22.93], [-7.57, 5.27, 24.16], [-5.66, 2.73, 23.88], [-7.56, 2.56, 24.0], [-5.67, 4.14, 25.02], [-1.89, 4.32, 6.94], [-3.77, 5.28, 7.9], [-1.89, 2.82, 8.01], [-3.77, 2.53, 7.84], [-1.89, 1.28, 9.14], [-1.89, 3.9, 9.46], [-3.78, 2.65, 10.65], [-1.89, 0.0, 10.62], [-3.77, 0.02, 10.62], [-1.89, 4.06, 12.03], [-1.89, 1.38, 11.91], [-3.77, 0.0, 13.3], [-1.89, 2.67, 13.3], [-3.77, 2.67, 13.3], [-1.89, 1.33, 14.63], [-1.89, 4.0, 14.63], [-3.77, 2.67, 15.96], [-1.89, 0.0, 15.96], [-3.77, 0.0, 15.96], [-1.89, 4.0, 17.3], [-1.89, 1.33, 17.3], [-3.77, 0.0, 18.63], [-1.89, 2.67, 18.63], [-3.77, 2.67, 18.63], [-1.89, 1.39, 20.04], [-1.87, 4.07, 19.91], [-3.77, 2.64, 21.3], [-1.9, 5.33, 21.33], [-3.78, 0.0, 21.32], [-1.87, 3.88, 22.47], [-1.93, 1.2, 22.84], [-3.75, 5.27, 24.2], [-1.87, 2.76, 23.88], [-3.76, 2.57, 24.0], [-1.78, 4.14, 25.04], [-16.99, 4.32, 6.94], [-18.87, 5.28, 7.9], [-16.99, 2.82, 8.01], [-18.87, 2.53, 7.84], [-16.99, 1.28, 9.14], [-16.99, 3.9, 9.46], [-0.0, 2.65, 10.65], [-16.99, 0.0, 10.62], [-18.87, 0.02, 10.62], [-16.98, 4.06, 12.03], [-16.99, 1.38, 11.91], [0.0, 0.0, 13.3], [-16.99, 2.67, 13.3], [0.0, 2.67, 13.3], [-16.99, 1.33, 14.63], [-16.99, 4.0, 14.63], [0.0, 2.67, 15.96], [-16.99, 0.0, 15.96], [0.0, 0.0, 15.96], [-16.99, 4.0, 17.3], [-16.99, 1.33, 17.3], [0.0, 0.0, 18.63], [-16.99, 2.67, 18.63], [0.0, 2.67, 18.63], [-16.99, 1.4, 20.04], [-17.02, 4.07, 19.9], [-18.86, 2.67, 21.27], [-16.96, 5.34, 21.32], [-18.87, 0.06, 21.35], [-16.99, 3.89, 22.47], [-16.89, 1.23, 22.84], [-0.0, 5.33, 23.98], [-16.98, 2.8, 23.9], [-18.85, 2.51, 23.93], [-17.06, 4.27, 25.01], [-10.4, 3.48, 36.48], [-9.61, 2.14, 34.19], [-10.39, 3.47, 31.98], [-9.63, 2.16, 29.72], [-10.24, 3.58, 26.95], [-8.04, 2.15, 36.48], [-7.25, 0.81, 34.19], [-8.03, 2.14, 31.98], [-7.25, 0.85, 29.76], [-8.0, 2.18, 27.41], [-10.4, 0.81, 36.48], [-9.61, 4.81, 34.19], [-10.39, 0.8, 31.98], [-9.65, 4.8, 29.64], [-10.39, 0.88, 27.42], [-8.04, 4.81, 36.48], [-7.25, 3.48, 34.19], [-8.03, 4.81, 31.98], [-7.24, 3.48, 29.74], [-7.95, 4.86, 27.62], [-5.68, 3.48, 36.48], [-4.89, 2.14, 34.19], [-5.67, 3.47, 31.98], [-4.87, 2.18, 29.72], [-5.67, 3.59, 26.98], [-3.32, 2.15, 36.48], [-2.53, 0.81, 34.19], [-3.31, 2.14, 31.98], [-2.51, 0.83, 29.75], [-3.34, 2.18, 27.39], [-5.68, 0.81, 36.48], [-4.89, 4.81, 34.19], [-5.67, 0.8, 31.98], [-4.94, 4.83, 29.7], [-5.68, 0.95, 27.43], [-3.32, 4.81, 36.48], [-2.53, 3.48, 34.19], [-3.31, 4.81, 31.98], [-2.49, 3.48, 29.69], [-3.39, 4.86, 27.61], [-0.96, 3.48, 36.48], [-0.18, 2.14, 34.19], [-0.96, 3.47, 31.98], [-0.17, 2.14, 29.69], [-1.08, 3.58, 26.95], [-17.47, 2.15, 36.48], [-16.69, 0.81, 34.19], [-17.47, 2.14, 31.98], [-16.71, 0.78, 29.73], [-17.5, 2.03, 27.41], [-0.96, 0.81, 36.48], [-0.18, 4.81, 34.19], [-0.96, 0.8, 31.98], [-0.16, 4.79, 29.58], [-0.98, 0.91, 27.41], [-17.47, 4.81, 36.48], [-16.69, 3.48, 34.19], [-17.47, 4.81, 31.98], [-16.73, 3.48, 29.65], [-17.44, 4.67, 27.02], [-15.11, 3.48, 36.48], [-14.33, 2.14, 34.19], [-15.11, 3.47, 31.98], [-14.32, 2.11, 29.74], [-15.11, 3.39, 27.53], [-12.75, 2.15, 36.48], [-11.97, 0.81, 34.19], [-12.75, 2.14, 31.98], [-11.95, 0.79, 29.71], [-12.77, 2.0, 27.38], [-15.11, 0.81, 36.48], [-14.33, 4.81, 34.19], [-15.11, 0.8, 31.98], [-14.27, 4.78, 29.73], [-15.13, 0.72, 27.53], [-12.75, 4.81, 36.48], [-11.97, 3.48, 34.19], [-12.75, 4.81, 31.98], [-11.95, 3.48, 29.49], [-12.77, 4.65, 27.02]], "largest_force_eV_per_A": 0.06}, "notes_on_the_results": {"known_limit": "Against measurements of liquid metals on crystals with a gap, this method's works of separation did worse than predicting no change. They are those of ideal, clean faces, and can be many times the measured ones, above all on diamond, SiC and nitrides. ", "warnings": ["LaAlO₃'s bare levels, and so the dipole, are those of its partly filled plane, and may be far from a real surface's. So may the line-up, where the crystals hardly bond."]}, "run_times": ["structure search with the learned potential PET-MAD and D3 (255 atoms): 508 s on 16 vCPUs (Intel Xeon).", "r²SCAN+rVV10 potentials and edges of a bulk crystal in our DFT code (5 atoms): 4 s on 16 vCPUs (AMD EPYC).", "HSE06 band edges of a bulk crystal in our DFT code (5 atoms): 5 s on 16 vCPUs (AMD EPYC).", "r²SCAN+rVV10 relaxation of a slab in our DFT code, 3 runs (80 to 255 atoms): 157 to 2,398 s each on 16 vCPUs (AMD EPYC).", "r²SCAN+rVV10 single point of a slab in our DFT code (255 atoms): 375 s on 60 vCPUs (Intel Xeon).", "r²SCAN+rVV10 single point of a slab in our DFT code, 2 runs (80 to 175 atoms): 72 to 219 s each on 16 vCPUs (AMD EPYC)."]}